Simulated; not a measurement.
{"property": "ideal shear strength", "host": "VN", "host_structure": "rock-salt", "load": "shear on (1 1 0) along [1 -1 0]", "series": ["Ideal strengths of rock-salt VN", "The ideal strength of rock-salt crystals in shear on (1 1 0) along [1 -1 0]"], "definition": "The crystal's (1 1 0) planes, whose normal is z, are sheared evenly towards [1 -1 0], which is x, with its atoms and the other five stresses relaxed. The ideal strength is the first peak of the true stress against the engineering strain, along a path that keeps the cell's periodicity and the symmetry that the load leaves. It is an upper bound for a crystal with no defects, and real ones usually fail far below it.", "method": "r²SCAN, PBEsol and RPBE each relaxed the crystal and followed its own path, in VASP 6.6.1 (a patched build), in a cell of 2 atoms with 9,261 k-points and Methfessel–Paxton smearing of 0.2 eV. All values are from plane waves to 600 eV and the PAW datasets V_sv_GW and N_GW_new. Stresses were corrected for the basis's Pulay stress. An optimiser of ours relaxed whatever the load's symmetry leaves free, until what was left should change the stress by about 1% or 0.02 GPa, though a point, even the peak, can be some 6% high where the crystal is about to give way. The highest point was then nudged, within that symmetry, and relaxed again more tightly. A fall of under 2% or 0.12 GPa isn't counted as a peak. The peak is the highest calculated point, so its strain can be off by half a step, and its stress can be about 2% low. The runs had no spin. There is no spin–orbit coupling, zero-point motion or temperature.", "known_errors": "On the cases calculated so far, the main method missed its check against published measurements, most of them taken from abstracts or at second hand: a crystal's lowest limit in shear differed from the stress at an indenter's first pop-in by 38% (1.9 GPa) at the median of 22 crystals, and was the higher in 12, and the order was right in 83% of the pairs whose measurements differ by over 30%. In a sample of cases, a finer k-mesh with less smearing moved most peaks by under 1%, but several metals' by up to 7%. Where a curve pauses, the mesh can also decide whether that pause counts as the first peak, and so change the value severalfold. Single points in a second code, our DFT code, on the same structures gave most peak stresses within 2%, and all over 1 GPa within 6%. A metal's first slope is less certain than its peak. ", "doubts": ["Some of these results are doubtful; see the notes after them."], "peak_stress_GPa": {"r2SCAN": 29.7, "PBEsol": 30.9, "RPBE": 24.0}, "agreement": "The methods span 6.9 GPa, or 24% of their mean size.", "strain_at_the_peak_percent": {"r2SCAN": 21.0, "PBEsol": 21.0, "RPBE": 21.0}, "how_the_path_ends": {"r2SCAN, PBEsol and RPBE": "The stress passes through a smooth peak."}, "earlier_instability": "Whether a distortion that the path forbids sets in earlier wasn't tested.", "peak_stress_over_modulus_under_this_load_r2SCAN": 0.126, "unstrained_crystal": {"space_group": "Fm-3m (225)", "conventional_cell_to_which_the_indices_refer": {"r2SCAN": {"a_ang": 4.099}, "PBEsol": {"a_ang": 4.073}, "RPBE": {"a_ang": 4.141}}, "modulus_under_this_load_from_the_elastic_constants_r2SCAN_GPa": 237, "the_same_from_a_parabola_through_the_path's_first_three_points_r2SCAN_GPa": 236, "structure_r2SCAN": {"cell_ang": [[-1.449, -2.05, 1.449], [1.449, -2.05, 1.449], [0.0, 0.0, 2.899]], "atoms_ang": ["V 0.000 0.000 0.000", "N 0.000 -2.050 2.899"]}}, "path_r2SCAN": {"columns": ["strain_percent", "stress_GPa", "energy_meV_per_atom", "volume_change_percent", "strain_along_z_percent", "the_V–N_bond_that_stretches_most_ang"], "rows": ["0.0 | 0.0 | 0.0 | 0.0 | 0.0 | 2.05", "1.4 | 3.31 | 1.3 | 0.0 | 0.0 | 2.064", "3.5 | 8.3 | 7.8 | 0.2 | 0.2 | 2.088", "7.0 | 15.9 | 30.7 | 0.8 | 0.8 | 2.132", "10.5 | 22.1 | 66.4 | 1.7 | 1.7 | 2.181", "14.0 | 26.3 | 111.9 | 3.0 | 3.0 | 2.235", "17.5 | 28.9 | 163.5 | 4.5 | 4.6 | 2.291", "21.0 | 29.7 | 217.9 | 6.1 | 6.4 | 2.35", "24.5 | 29.0 | 272.2 | 7.9 | 8.5 | 2.41", "28.0 | 26.6 | 324.4 | 9.7 | 10.9 | 2.472"]}, "path_PBEsol_strain_percent_and_stress_GPa": "0.0 0.0; 1.4 3.58; 3.5 8.97; 7.0 17.0; 10.5 23.5; 14.0 27.9; 17.5 30.2; 21.0 30.9; 24.5 30.0", "path_RPBE_strain_percent_and_stress_GPa": "0.0 0.0; 1.4 2.86; 3.5 7.13; 7.0 13.5; 10.5 18.6; 14.0 21.9; 17.5 23.6; 21.0 24.0; 24.5 23.3", "at_the_highest_stress_r2SCAN": {"space_group": "C2/m (12)", "stresses_xx_yy_zz_yz_xz_xy_GPa_tension_positive": [0.0, 0.0, -0.01, 0.0, 29.7, 0.0], "bonds_in_the_cell_with_their_lengths_unstrained_and_here_ang": ["2 V–N: 2.05 to 2.35", "2 V–N: 2.05 to 2.02", "2 V–N: 2.05 to 1.93"], "structure": {"cell_ang": [[-1.164, -2.018, 1.542], [1.773, -2.018, 1.542], [0.609, 0.0, 3.085]], "atoms_ang": ["V 0.000 0.000 0.000", "N 0.609 -2.018 3.085"]}}, "notes_on_the_results": {"doubts": ["In r²SCAN this structure is unstable, or nearly so, even with no load: its lowest phonon is 8.68i THz at q = (1, 0, 0), and its stiffness's least eigenvalue 149 GPa. So the values are those of a crystal that may distort only as far as its cell and symmetry allow.", "At the highest stress, r²SCAN has a state with moments of up to 1.19 μB that is 47.6 meV an atom lower. On the same structure its stress is about 24.5 GPa, against 29.7 without spin."]}, "run_times": ["r²SCAN relaxation of the crystal, in VASP (2 atoms): 240 s on 16 vCPUs (AMD EPYC).", "r²SCAN relaxations along the path, in VASP, 2 runs (2 atoms): 997 to 1,269 s each on 16 vCPUs (Intel Xeon).", "r²SCAN single point at the peak, and a trial of moments, in VASP (2 atoms): 622 s on 16 vCPUs (AMD EPYC).", "r²SCAN phonons and stiffness of the unstrained crystal, in VASP (32 atoms): 2,431 s on 32 vCPUs (AMD EPYC).", "PBEsol relaxation of the crystal, in VASP (2 atoms): 30 s on 16 vCPUs (AMD EPYC).", "PBEsol relaxations along the path, in VASP (2 atoms): 877 s on 16 vCPUs (AMD EPYC).", "RPBE relaxation of the crystal, in VASP (2 atoms): 35 s on 16 vCPUs (Intel Xeon).", "RPBE relaxations along the path, in VASP, 2 runs (2 atoms): 1,237 to 1,734 s each on 16 vCPUs (AMD EPYC)."]}